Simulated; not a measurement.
{"property": "how strain changes a point defect's energies", "host": "4H-SiC", "formula": "SiC", "defect": "Ga on a site of Si paired with an interstitial F", "symbol": "Ga_Si–F_i", "method": "Plane-wave PAW DFT, in a supercell of 160 sites with one k-point away from Γ, Gaussian smearing of 0.01 eV and no symmetry, at 0 K and without vibrations, dispersion or spin–orbit coupling. Each charge starts from its own lowest site, structure and spin, which a search of many sites, rebonded shapes and random moves had found in r²SCAN and HSE06, without strain and with an older build. HSE06 relaxed the atoms to 0.005 eV/Å without strain, and to 0.01 at each strain of the series. DD-r²SCAN and r²SCAN each moved the atoms again, without strain. Each method has its own lattice and elastic constants, and its cutoff's middle is 510 eV in HSE06, 570 eV in DD-r²SCAN and 570 eV in r²SCAN. DD-r²SCAN is a dielectric-dependent global hybrid on r²SCAN, whose 15.1% of exact exchange is the inverse of r²SCAN's optical permittivity. G₀W₀ gives only the slope of the host's gap, on r²SCAN's orbitals and lattice and among 6×6×2 k-points. Each relaxed cell was searched for lower electronic states. A strained one starts from the unstrained structure and magnetic order, so another form may come lower under strain. Dipoles come from the stress less the perfect supercell's, averaged over the defect's own symmetry. Charged formation energies have Kumagai and Oba's correction, with r²SCAN's static permittivity and its slope in the strain. Their dipoles take the band edge's own slope, in place of the program's estimated offset.", "known_error": "Against measurements, and as a share of their mean size, HSE06 missed the volumes of 12 dopants in Si, Ge, GaAs and diamond by 20% on average, the pressure shifts of 16 levels in Si, Ge, GaAs and InP by 19%, and the traceless dipoles of 6 defects in Si and diamond by 26%, with every clear sign right. Most of those levels' shifts are largely the band's own. No other host was checked, and so no oxide or nitride.", "definitions": "Strain and stress are positive in tension. The conventional cell's a lies along x and its b in the plane of x and y, and tensors are listed as xx, yy, zz, yz, xz and xy. The elastic dipole is minus the formation energy's slope in the strain, with the atoms' chemical potentials fixed. The relaxation volume is that energy's slope in the pressure, where 1 Å³ is 6.24 meV/GPa. It's the crystal's change of volume at a fixed number of sites. An atom's listed neighbours are only its nearest, and may leave out bonds that are over about a tenth longer. A charged defect's values depend on where its electrons go, and have the Fermi level tied to the valence band's top unless they name the conduction band. Where a strain splits either edge, dipoles and slopes take its mean, while the series takes the highest valence state and the lowest conduction one. Under biaxial strain the crystal is a film on the named plane with a free face, and under uniaxial stress a bar along the named direction with free sides, both by linear elasticity. Slopes are for the printed orientation under each equivalent plane or direction. The series takes at each sign the one that lowers the energy most, as if the defect could turn. Each charge is oriented and turned by itself, so the difference of two charges' printed slopes needn't be a level's. The values hold only for the printed form and its copies under the host's symmetry. Any form on an unlike site or along an unlike bond (basal instead of along c, or the reverse) wasn't strained, though it can lie close in energy and have slopes of the other sign.", "notes": ["At the charge -2: In the search this pair lay above its separated parts at every Fermi level, so it isn't bound, and would last only while they can't move."], "host_crystal": {"space_group": "P6_3mc", "a_b_c_Å": {"HSE06": [3.073, 3.073, 10.056], "DD-r²SCAN": [3.069, 3.069, 10.048], "r²SCAN": [3.078, 3.078, 10.077]}, "volume_per_atom_Å3": {"HSE06": 10.28, "DD-r²SCAN": 10.25, "r²SCAN": 10.33}, "bulk_modulus_GPa": {"HSE06": 232, "DD-r²SCAN": 235, "r²SCAN": 227}, "elastic_constants_in_HSE06_GPa": {"C11": 528, "C12": 115, "C13": 57, "C33": 577, "C44": 171, "C66": 207}, "band_gap_eV": {"HSE06": 3.15, "DD-r²SCAN": 3.51, "r²SCAN": 2.61}, "gap_under_pressure_meV_per_GPa": {"HSE06": 2.3, "DD-r²SCAN": 3.0, "r²SCAN": 2.3, "G₀W₀": 4.4}, "dipole_to_add_per_unit_charge_for_the_conduction_band_in_HSE06_eV": [-2.6, -2.6, 6.8, 0.0, 0.0, 0.0]}, "states": [{"charge": 0, "net_spin_μB": 0, "structure_in_HSE06": {"point_group_within_0.1_Å": "m", "in_words": "One Ga has 1 F at 1.82 Å and 3 C at 1.90 to 1.95 Å, and lies 0.68 Å from a site of Si, which in the perfect crystal has 4 neighbours at a mean 1.89 Å. One F lies between the sites, with 1 C at 1.44 Å and 1 Ga at 1.82 Å. One C has 1 F at 1.44 Å and 3 Si at 1.88 Å, and lies 0.50 Å from a site of C, which in the perfect crystal has 4 neighbours at a mean 1.88 Å.", "nearest_atoms_Å": ["Ga -0.01 0.22 -1.59", "C 0.00 0.15 1.47", "F 0.01 -0.38 0.13", "Si 1.62 -0.73 1.78", "Si 0.00 2.02 1.65", "Si -1.63 -0.74 1.77", "C 0.00 2.13 -1.65", "C 1.68 -0.76 -1.71", "C -1.68 -0.76 -1.71"]}, "Bader_charges_and_volumes_in_HSE06": "Ga +1.45 e and 8.8 Å³; F -0.75 e and 8.6 Å³; C -1.57 e and 12.4 Å³; the perfect host's C -2.86 e and 16.3 Å³; the perfect host's Si +2.86 e and 4.3 Å³", "elastic_dipole_eV": {"HSE06": [14.5, 12.0, 35.0, -2.8, 0.0, 0.0], "DD-r²SCAN": [14.4, 11.9, 35.5, -2.8, 0.0, 0.0], "r²SCAN": [14.1, 11.7, 34.8, -2.8, 0.0, 0.0]}, "relaxation_volume_Å3": {"HSE06": 14.2, "DD-r²SCAN": 14.1, "r²SCAN": 14.3}, "slopes_of_the_formation_energy": {"meV_per_%_of_biaxial_strain": {"(0 0 1)": {"HSE06": -195, "DD-r²SCAN": -198, "r²SCAN": -196}}, "meV_per_%_of_strain_under_uniaxial_stress": {"[1 0 0]": {"HSE06": -92, "DD-r²SCAN": -94, "r²SCAN": -93}, "[1 1 0], [0 1 0]": {"HSE06": -70, "DD-r²SCAN": -72, "r²SCAN": -72}}}}, {"charge": -2, "net_spin_μB": 0, "structure_in_HSE06": {"point_group_within_0.1_Å": "m", "in_words": "One Ga has 4 C at 2.00 to 2.02 Å, and lies on a site of Si, which in the perfect crystal has 4 neighbours at a mean 1.88 Å. One F lies between the sites, with 3 Si at 1.85 to 1.86 Å.", "nearest_atoms_Å": ["Ga 0.77 0.44 0.94", "F -0.77 -0.44 -0.94", "Si -2.28 -1.31 -1.57", "Si 0.75 -1.33 -1.57", "Si -0.78 1.31 -1.57", "C 2.40 1.39 0.27", "C 0.77 0.44 2.95", "C 0.82 -1.48 0.32", "C -0.87 1.45 0.31"]}, "Bader_charges_and_volumes_in_HSE06": "Ga +1.34 e and 9.5 Å³; F -1.00 e and 7.4 Å³", "elastic_dipole_eV": {"HSE06": [16.4, 17.2, 25.1, -0.2, -0.3, -0.7], "DD-r²SCAN": [16.6, 17.4, 25.3, -0.2, -0.3, -0.7], "r²SCAN": [16.0, 16.8, 24.7, -0.2, -0.3, -0.7]}, "relaxation_volume_Å3": {"HSE06": 13.5, "DD-r²SCAN": 13.5, "r²SCAN": 13.6}, "relaxation_volume_with_the_Fermi_level_at_the_conduction_band_Å3": {"HSE06": 12.8, "DD-r²SCAN": 12.5, "r²SCAN": 12.8}, "slopes_of_the_formation_energy": {"meV_per_%_of_biaxial_strain": {"(0 0 1)": {"HSE06": -286, "DD-r²SCAN": -294, "r²SCAN": -284}}, "meV_per_%_of_strain_under_uniaxial_stress": {"[1 0 0], [1 1 0]": {"HSE06": -109, "DD-r²SCAN": -112, "r²SCAN": -109}, "[0 1 0]": {"HSE06": -123, "DD-r²SCAN": -127, "r²SCAN": -124}}}}], "levels": [{"transition": "(0/-2)", "notes": ["These charges' lowest forms are different centres, on unlike sites. So this level and its shifts hold only if the defect can move from one to the other."], "above_the_valence_band_eV": {"HSE06": 1.36, "DD-r²SCAN": 1.45, "r²SCAN": 0.93}, "growth_of_its_distance_from_the_valence_band_meV_per_GPa": {"HSE06": -2, "DD-r²SCAN": -2, "r²SCAN": -2}, "growth_of_its_distance_from_the_conduction_band_meV_per_GPa": {"HSE06": 4, "DD-r²SCAN": 5, "r²SCAN": 5}}], "agreement_of_the_methods": "Each of the defect's volumes and slopes has 3 methods. Of the 10 that aren't close to zero, they agree on every sign, and their range is a median 2% of the largest size. They agree on the order of the charges' volumes.", "series_in_HSE06": {"hydrostatic_pressure": {"volume_change_%": [-1.5, 0.0, 1.5], "pressure_GPa": [3.6, 0.0, -3.38], "band_gap_eV": [3.153, 3.146, 3.138], "charge_0": {"change_in_formation_energy_meV": [312, 0, -305], "mean_distance_from_Ga_to_its_1_nearest_F_Å": [1.82, 1.824, 1.828], "mean_distance_from_F_to_its_1_nearest_C_Å": [1.439, 1.441, 1.443]}, "charge_-2": {"change_in_formation_energy_meV": [297, 0, -291], "mean_distance_from_Ga_to_its_4_nearest_C_Å": [2.002, 2.012, 2.023], "mean_distance_from_F_to_its_3_nearest_Si_Å": [1.853, 1.861, 1.867]}, "(0/-2)_between_different_centres_above_the_valence_band_eV": [1.357, 1.365, 1.372]}, "biaxial_strain_on_(0 0 1)": {"strain_%": [-2.0, -1.0, 0.0, 1.0, 2.0], "stress_GPa": [-13.7, -6.58, 0.0, 6.06, 11.62], "volume_change_per_unit_strain": 1.8, "band_gap_eV": [2.986, 3.073, 3.146, 3.145, 3.042], "rise_of_the_valence_top_beyond_its_mean_slope_meV": [13, 3, 0, 64, 161], "charge_0": {"change_in_formation_energy_meV": [396, 197, 0, -194, -384], "mean_distance_from_Ga_to_its_1_nearest_F_Å": [1.818, 1.821, 1.824, 1.827, 1.83], "mean_distance_from_F_to_its_1_nearest_C_Å": [1.432, 1.437, 1.441, 1.445, 1.451]}, "charge_-2": {"change_in_formation_energy_meV": [557, 283, 0, -412, -885], "mean_distance_from_Ga_to_its_4_nearest_C_Å": [1.987, 1.999, 2.012, 2.026, 2.039], "mean_distance_from_F_to_its_3_nearest_Si_Å": [1.837, 1.849, 1.861, 1.872, 1.884]}, "(0/-2)_between_different_centres_above_the_valence_band_eV": [1.445, 1.408, 1.365, 1.256, 1.114]}, "uniaxial_stress_along_[1 0 0]_unless_another_is_named": {"strain_%": [-1.0, 0.0, 1.0], "stress_GPa": [-5.12, 0.0, 4.87], "volume_change_per_unit_strain": 0.71, "band_gap_eV": [3.04, 3.146, 3.069], "rise_of_the_valence_top_beyond_its_mean_slope_meV": [55, 0, 50], "charge_0": {"direction": ["[1 1 0]", null, "[1 0 0]"], "change_in_formation_energy_meV": [67, 0, -94], "mean_distance_from_Ga_to_its_1_nearest_F_Å": [1.823, 1.824, 1.826], "mean_distance_from_F_to_its_1_nearest_C_Å": [1.439, 1.441, 1.443]}, "charge_-2": {"direction": ["[1 0 0]", null, "[0 1 0]"], "change_in_formation_energy_meV": [-1, 0, -223], "mean_distance_from_Ga_to_its_4_nearest_C_Å": [2.008, 2.012, 2.018], "mean_distance_from_F_to_its_3_nearest_Si_Å": [1.857, 1.861, 1.866]}, "(0/-2)_between_different_centres_above_the_valence_band_eV": [1.331, 1.365, 1.301]}}, "run_times": ["HSE06 relaxation and search for lower states of the perfect supercell, in the DFT code (160 atoms): 21 s on one H100.", "HSE06 relaxation and search for lower states, in the DFT code, 2 runs (161 atoms): 25 to 27 s each on one H100.", "HSE06 relaxations and searches for lower states under strain of the perfect supercell, in the DFT code, 5 runs (160 atoms): 33 to 60 s each on one H200.", "HSE06 relaxations and searches for lower states under strain, in the DFT code, 2 runs (161 atoms): 133 to 149 s each on one H100.", "DD-r²SCAN relaxation and search for lower states of the perfect supercell, in the DFT code (160 atoms): 26 s on one H100.", "DD-r²SCAN relaxation and search for lower states, in the DFT code, 2 runs (161 atoms): 29 to 32 s each on one H100.", "r²SCAN relaxation and search for lower states of the perfect supercell, in the DFT code (160 atoms): 89 s on 8 vCPUs (AMD EPYC).", "r²SCAN relaxation and search for lower states, in the DFT code, 2 runs (161 atoms): 89 to 102 s each on 8 vCPUs (AMD EPYC 9755)."]}